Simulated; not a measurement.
{"formula": "Y2PdGa6", "space_group": "Fm-3m", "property": "Bader charges", "method": {"name": "r²SCAN, with Bader's analysis of the density", "program": "our DFT code", "known_error": "In our tests on over 100 crystals, our DFT code's and VASP's mean charges of an element differed by 0.01 e in the median, and by about 0.3 e at most, in perchlorates, where our DFT code's match a calculation with all the electrons."}, "notes": ["A Bader charge is not an oxidation state: in a salt it's usually smaller, and in an alloy it also counts how the atoms share the space.", "Our own script averages the atoms' charges, and gives any maximum of the density on a bond between two like atoms of a non-metal or metalloid to those atoms.", "Electrons between the atoms, as in an electride, count as an atom's unless the density has a maximum there."], "values": {"mean_charges_e": {"Y": 1.59, "Pd": -0.81, "Ga": -0.4}, "mean_basin_volumes_Å3": {"Y": 16.3, "Pd": 20.0, "Ga": 19.2}}, "structure": {"cell": {"a": 8.753}, "sites": [["Y", "8c", 0.25, 0.25, 0.25], ["Pd", "4a", 0, 0, 0], ["Ga", "24e", 0.2855, 0, 0]], "relaxed_in": "r²SCAN", "starting_structure": "a guess, made by putting other elements into another crystal's structure, and relaxing or resizing it with learned potentials"}, "ground_state": {"method": "r²SCAN", "program": "our DFT code", "energy_above_hull_meV_per_atom": 23, "magnetic_order": "none"}, "run_times": {"this_property": ["Our DFT code, r²SCAN single point with Bader charges (9 atoms, 8×8×8 k-mesh): 12 s on 4 vCPUs (Intel Xeon)."]}}